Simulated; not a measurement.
{"formula": "LaIrB", "space_group": "Cmce", "property": "plasma frequency and Fermi velocity", "method": {"name": "r²SCAN", "program": "The DFT code and BoltzTraP2 26.3.1", "known_error": "In our tests on 28 metals, its plasma frequencies missed the measured ones by 13% in the median and were mostly too high, most of all in the magnets Fe and FeSn, at 1.7 and 2.6 times the measured."}, "notes": ["BoltzTraP2 interpolated the bands from 406 irreducible k-points. The sums over the Fermi surface are at 300 K, without spin–orbit coupling. The plasma frequency is Drude's, unscreened. All electrons are taken to have one mean free path λ, which isn't calculated. Correlations that make electrons heavier are left out."], "structure": {"cell": {"a": 9.059, "b": 7.127, "c": 7.095}, "sites": [["La", "8d", 0.1806, 0, 0], ["Ir", "8f", 0, 0.1351, 0.3614], ["B", "8f", 0, 0.1617, 0.6583]], "relaxed_in": "r²SCAN", "starting_structure": "a guess, made by putting other elements into another crystal's structure, and relaxing or resizing it with learned potentials"}, "values": {"plasma_frequency_eV": 2.58, "rms_fermi_velocity_1e5_m_per_s": 3.32, "resistivity_times_mean_free_path_1e-16_ohm_m2": 25.6, "lowest_plasma_frequency_eV": 2.43, "highest_plasma_frequency_eV": 2.8, "resistivity_times_mean_free_path_along_best_axis_1e-16_ohm_m2": 21.9, "resistivity_times_mean_free_path_along_worst_axis_1e-16_ohm_m2": 28.0}, "ground_state": {"method": "r²SCAN", "program": "dft", "energy_above_hull_meV_per_atom": 25, "magnetic_order": "none"}, "notes_on_the_results": {"notes": ["The plasma frequency is 2.80 eV along c, 2.50 along b and 2.43 along a, with a root mean square of 2.58. On their own k-mesh, these sums have 0.44 states per eV and atom at the Fermi level.", "The resistivity times λ is 21.9 × 10⁻¹⁶ Ω m² along c, 27.9 along b and 28.0 along a, with a harmonic mean of 25.6."]}, "run_times": {"this_property": ["r²SCAN single point with band energies, 5 runs (12 atoms, 192 k-points): from 9 s (bands at 63 k-points) to 24 s (bands at 406 k-points) on 16 vCPUs (AMD EPYC), summing to 82 s.", "BoltzTraP2, band interpolation and Boltzmann transport, 3 runs (12 atoms, 8 bands): from 3 s (63 irreducible k-points) to 4 s (406 irreducible k-points) on 4 vCPUs (AMD EPYC), summing to 11 s.", "Together these used 23 vCPU-minutes."]}}